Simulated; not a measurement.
{"solid": "RuP", "about": "A crystal that was tested as a rival to conductors in their atomic layer deposition. It may be unstable, or no solid at these temperatures. It was relaxed from a database's structure, with no shaking. No other forms were searched, so this needn't be the lowest or the usual one.", "method": "Plane-wave PAW DFT, with no Hubbard U or spin–orbit coupling. rev-vdW-DF2 made the structures, and the other functionals are single points on those. Each energy had a search for lower electronic states, and is extrapolated to no smearing. optB88-vdW is close kin to rev-vdW-DF2, so their agreement shows little, and RPBE has no dispersion, which leaves layered and molecular crystals strained or unbound. Every functional's thermal terms come from rev-vdW-DF2's harmonic phonons (by phonopy), at a fixed volume, with no electronic, magnetic or configurational entropy. Melting, sublimation and other changes of phase are ignored.", "lab_check": "This sort of solid hasn't been checked against measurements here.", "formation_in_eV_an_atom": {"from": "solid Ru and black phosphorus", "static_energy": {"rev-vdW-DF2": -0.55, "r²SCAN+rVV10": -0.641, "optB88-vdW": -0.5, "RPBE": -0.555}, "agreement_on_that": "The methods agree on the sign, and range over 0.14 eV an atom, or 25% of their mean.", "enthalpy_at_298_K": {"rev-vdW-DF2": -0.549, "r²SCAN+rVV10": -0.64, "optB88-vdW": -0.499, "RPBE": -0.554}, "free_energy_at_200_°C": {"rev-vdW-DF2": -0.561, "r²SCAN+rVV10": -0.651, "optB88-vdW": -0.511, "RPBE": -0.565}, "free_energy_at_300_°C": {"rev-vdW-DF2": -0.563, "r²SCAN+rVV10": -0.654, "optB88-vdW": -0.513, "RPBE": -0.568}, "free_energy_at_400_°C": {"rev-vdW-DF2": -0.565, "r²SCAN+rVV10": -0.656, "optB88-vdW": -0.515, "RPBE": -0.57}}, "in_rev-vdW-DF2": {"space_group": "Pnma (62)", "volume_in_Å³_an_atom": 13.53, "shortest_distances_in_Å": {"P–P": 2.77, "P–Ru": 2.354, "Ru–Ru": 2.826}, "structure": {"cell": {"a_Å": 5.545, "b_Å": 3.158, "c_Å": 6.182, "alpha": 90.0, "beta": 90.0, "gamma": 90.0}, "fractional_positions": "P 0.1919 0.2500 0.5650; P 0.8081 0.7500 0.4350; P 0.6919 0.2500 0.9350; P 0.3081 0.7500 0.0650; Ru 0.9922 0.2500 0.2060; Ru 0.0078 0.7500 0.7940; Ru 0.4922 0.2500 0.2940; Ru 0.5078 0.7500 0.7060"}, "phonons": {"atoms_in_the_supercell": 32, "highest_in_cm⁻¹_with_no_LO–TO_splitting": 436, "zero_point_energy_in_eV_an_atom": 0.044, "entropy_at_298_K_in_J/K_a_mole_of_formula_units": 56.0}}, "moments_in_μB": {"r²SCAN+rVV10": {"largest_on_an_atom": 0.28, "net_a_formula_unit": 0.0}, "RPBE": {"largest_on_an_atom": 0.12, "net_a_formula_unit": 0.0}}, "doubts": ["Only collinear magnetic orders that fit this cell were searched.", "Some of these results are doubtful; see the notes after them."], "notes_on_the_results": {"doubts": ["6.6% of its modes are imaginary, down to 87i cm⁻¹, so either this structure would distort or the supercell or its k-mesh is too small. They count as 50 cm⁻¹, which makes its entropy doubtful."]}, "run_times": ["rev-vdW-DF2 relaxation of a crystal (8 atoms): 18 s on 16 vCPUs (AMD EPYC).", "rev-vdW-DF2 single point, with a search for lower electronic states (8 atoms): 52 s on 16 vCPUs (AMD EPYC).", "r²SCAN+rVV10 single point, with a search for lower electronic states (8 atoms): 73 s on 16 vCPUs (AMD EPYC).", "optB88-vdW single point, with a search for lower electronic states (8 atoms): 53 s on 16 vCPUs (AMD EPYC).", "RPBE single point, with a search for lower electronic states (8 atoms): 70 s on 16 vCPUs (AMD EPYC).", "rev-vdW-DF2 forces for phonopy's finite displacements, in the DFT code (32 atoms): 59 s on 16 vCPUs (AMD EPYC)."]}